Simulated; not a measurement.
{"formula": "Y3Ir8B6", "space_group": "Fmmm", "property": "orbital make-up of the electronic states", "method": {"name": "r²SCAN, with Löwdin's projections of the states", "program": "our DFT code", "known_error": "In our tests on 61 crystals, our DFT code and VASP agreed within 0.05 eV on a centre and 1 point on a share nine times in ten, but another choice of orbitals often changes a share by 10 to 60% of itself, and typically moves a centre by 0.1 eV, or by 0.3 for an early metal's d and 0.7 for a metal's p."}, "notes": ["Our DFT code projects the states on free atoms' orbitals, made orthogonal by Löwdin's method, and our own script averages over energy, so counts and shares are approximate.", "A shell's centre is the mean energy of the middle 80% of its filled states, over all its element's atoms, and its marks are the means around their 10% and 90% points. Its count includes its share of the bonds, so a formally empty shell has one too.", "Energies are from the Fermi level, and states are counted down to −12 eV, or −17 for Y 4d and B 2p. A shell may have gaps between its marks, so its centre is a mean and needn't be a level. Weight in a distant band can pull a mark far out, and the centre too.", "Densities of states are of both spins, and are converged to about 5%, except beside narrow peaks and in dips. Those at the Fermi level are averaged over about 0.1 eV, so beside a steep edge they take in its tail.", "The rest of the states lies in shells that aren't named, such as most elements' outer s, or in no orbital, as between the atoms. Most metals' empty p shells aren't projected on, so their neighbours' counts and shares take in part of that weight.", "The d shell of Y is wide enough to take in part of the neighbours' states, so its weight in the filled states and at the Fermi level can be too high.", "These states are calculated without spin–orbit coupling, which would split Ir 5d."], "structure": {"cell": {"a": 5.501, "b": 9.675, "c": 17.329}, "sites": [["Y", "4a", 0, 0, 0], ["Y", "8i", 0, 0, 0.179], ["Ir", "8f", 0.25, 0.25, 0.25], ["Ir", "8i", 0, 0, 0.4138], ["Ir", "16j", 0.25, 0.25, 0.0858], ["B", "8h", 0, 0.3301, 0], ["B", "16m", 0, 0.1518, 0.3255]], "relaxed_in": "r²SCAN", "starting_structure": "a guess, made by putting other elements into another crystal's structure, and relaxing or resizing it with learned potentials"}, "values": {"filled_shells": {"Y 4d": {"electrons_per_atom": 2.0, "centre_eV": -3.44, "lower_mark_eV": -8.0, "upper_mark_eV": -0.6}, "Ir 5d": {"electrons_per_atom": 7.8, "centre_eV": -4.2, "lower_mark_eV": -7.4, "upper_mark_eV": -1.8}, "B 2p": {"electrons_per_atom": 2.5, "centre_eV": -5.28, "lower_mark_eV": -8.1, "upper_mark_eV": -1.9}}, "states_at_the_fermi_level_per_eV_per_atom": 0.16, "mean_states_per_eV_per_atom_in_ranges_from_the_fermi_level": {"−1.5 to 0 eV": 0.26, "−0.3 to 0 eV": 0.15, "0 to 0.3 eV": 0.28, "0 to 1.5 eV": 0.45}, "shares_at_the_fermi_level_percent": {"Y 4d": 40, "Ir 5d": 34, "B 2p": 14, "the rest": 13}, "states_at_the_fermi_level_per_eV_per_atom_of_its_element": {"Y 4d": 0.36, "Ir 5d": 0.11, "B 2p": 0.064}}, "ground_state": {"method": "r²SCAN", "program": "our DFT code", "energy_above_hull_meV_per_atom": 0, "magnetic_order": "none"}, "notes_on_the_results": {"notes": ["Within 1.5 eV of the Fermi level the density of states, per eV and atom and averaged over about 0.1 eV, is highest (0.78) at the upper end of that range. Within 1.5 eV of the Fermi level it is lowest (0.13) at −0.35 eV."]}, "run_times": {"this_property": ["Our DFT code, r²SCAN single point with density of states (17 atoms, 8×8×8 k-mesh, 14×14×14 k-mesh for the density of states): 97 s on 16 vCPUs (Intel Xeon)."]}}